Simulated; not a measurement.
{"series": "Thermal ALD from MoH2Cp2 and SiH3Cl", "what_changes": "the film or its face", "about": "These values are gathered from the members' own records, and the series may have further members that aren't given here. A pair of members is compared in the methods that have both. The methods disagree on it if two put it in opposite orders, each by more than any stated margin, and it's otherwise too close to tell if one is within that margin. Signs are counted likewise. A percentage is null where the mean size is within the margin. Agreement between methods doesn't show that they're right.", "quantities": [{"quantity": "the lowest temperature at which the precursor by itself goes on depositing its metal, or a carbide, nitride, oxide or phosphide of it, in K", "methods_and_checks": ["Our own mean-field simulations of thermal ALD on one face of the film, every 25 °C from 50 to 650 °C, with rate constants from plane-wave DFT: rev-vdW-DF2's structures and vibrations, and each functional's single points. Doses are 10 Pa of the precursor for 2 s and 100 Pa of each co-reactant for 10 s. optB88-vdW is close kin to rev-vdW-DF2, and RPBE has no dispersion, which can give a molecule a false barrier to landing. The model has only the film's own surface and buries free carbon only where a quantity says so, so it can miss the decomposition that ends a real window. It assumes that by-products never return, so that an uphill cycle can run, that a dose of Si or B limits itself, and that just one layer of a compound film can react in a cycle, and mixes freely. It also assumes that H and a co-reactant's own species don't crowd the precursor's, though in DFT's layers they do. Many windows rest on that, so a note gives rev-vdW-DF2's value with shared crowding where it differs. Each cycle has its own list of steps, whose choice can change a carbon-bearing precursor's growth hundreds of times, and decide whether there is any. A full layer can jam, since a step's products need their whole size in it, which can give a false lack of growth. Growth can be very sensitive to those sizes: making one residue 7% smaller cut one cycle's a hundredfold, and giving fragments that differ only in H their own sizes, in place of one, moved some onsets by over 200 K, in several functionals alike. Growth counts as the film's where it's near its composition, the precursor doesn't go on depositing with its residues, and no one foreign solid stays favoured, with over one atom a nm² of its foreign elements on the face, through all the doses (in unlimited growth, the precursor's) of the last cycle, or of most of the last ones where they swing. One usually is after some dose, so a real film may be impure. Growth doesn't count as self-limited where a longer dose of the precursor, or of a co-reactant with Al or Zn, was found to raise the deposit steeply, to several layers. All four functionals put every checked deposition from a halide, a carbonyl or RuO4 too far uphill, by about half of its enthalpy's mean size, so a lack of growth, or etching, may be false even where they agree. This model missed our pass mark against published processes (70% of each outcome right, and temperatures within 50 K, better than guessing their median and 75% in order). So did an earlier version, whose cases guided its changes. It ran at its own doses, on flat faces, and is fitted to no case, but wasn't built blind to any. Growth counted, self-limited or not, at any temperature that the paper tried, unless one foreign solid stayed favoured. The figures are rev-vdW-DF2's. Its new cases are too few for a pass. Of 6 processes that grew the metal, it grew it in 3, but all of those are just old cases with one more dose. In 6 that grew an oxide or a nitride, it grew no metal, but nothing else either. For 7 precursors, its temperatures of decomposition were a mean 219 K from the published ones (42% of the absolute temperature; +162 K with its sign), or 120 K (23%; +40 K) if their carbon can become graphite, against 85 K for guessing their median. Many of the published ones are only upper bounds, and one is disputed. On the old cases, which are no test of the changes, it grew the metal in 19 of the 24 that did (RPBE in 4, and rev-vdW-DF2 in 2 if every adsorbate crowds every other), and wrongly in 3 of the 11 that didn't. It was off by 78 K (16%; +58 K) in 18 lowest reported temperatures of growth, against 47 K for guessing, and by 267 K (50%; +255 K) in 8 of decomposition, or 126 K (24%; +37 K) with graphite, against 86 K. Temperatures outside 50 to 650 °C count as those ends, and without graphite 9 of the 15 precursors didn't decompose below 650 °C. Most of the processes that grew the metal burn the ligands of Ru, Rh or Ir, and none confirms the model's growth from a chloride, or of a silicide or an aluminide. The model also missed our pass mark on published processes for Co, Cu, Ni, Pt, W and four nitrides, with no silicide or aluminide among them. They were listed beforehand, but the model was then changed after runs on closely related cycles, and a few weren't calculated. In rev-vdW-DF2 it grew the metal in 13 of 15 that did (7 if every adsorbate crowds every other, and 4 in RPBE), though two of those were only a Cu precursor's own decomposition. The count stayed at 13 until more of nitrogen's steps were added, which made it 14, but that came after these results had been seen, so the gain is no test. It grew the metal in just 2 of 12 more that had been set aside as poorer tests. It grew a conducting nitride in 2 of 10 that did, and only from 450 °C. Of 28 that gave an oxide, another nitride or nothing, it wrongly grew the conductor in 11 (4 with that crowding), and nothing in 14. With O₂ or O₃ as the only co-reactant, all 12 processes of Co, Cu, Ni and W really gave oxides, but it gave the metal in 7. It was off by a mean 122 K (23% of the absolute temperature; +89 K with its sign) in 11 lowest reported temperatures of growth, most of all on the nitrides, against 79 K for guessing their median. In 11 temperatures of decomposition, many only bounds and none on Cu or Ni, it was off by 264 K (51%; +264 K), or 135 K (26%; +84 K) with graphite, against 66 K. Those figures count as 650 °C the 2 that didn't grow below that, and the 7 that didn't decompose (1 with graphite)."], "members": [{"member": "Mo₃Si(110)", "note": "No temperature can be given in rev-vdW-DF2, r²SCAN+rVV10 and RPBE. With shared crowding, 773 K. Any metal from the precursor by itself grows at this compound face's rates, though it would soon cover the face, so such growth may be false. The precursor's carbon has no sink in the model's main runs, so any that stays shuts the face, and limits the growth by assumption. A lack of deposition by the precursor alone, or a window's upper end, is therefore no sign that it's stable. In the other limit, if its carbon can also become graphite with no barrier, which may be too easy, the precursor alone first goes on depositing at 500 °C in rev-vdW-DF2. Only bare C atoms and chains become graphite, so any other fragments can jam the face, and delay that by over 100 K.", "optB88-vdW": 873.0}, {"member": "Mo₅Si₃(110)", "note": "No temperature can be given in rev-vdW-DF2, r²SCAN+rVV10, optB88-vdW and RPBE. The precursor's carbon has no sink in the model's main runs, so any that stays shuts the face, and limits the growth by assumption. A lack of deposition by the precursor alone, or a window's upper end, is therefore no sign that it's stable. In the other limit, if its carbon can also become graphite with no barrier, which may be too easy, the precursor alone first goes on depositing at 625 °C in rev-vdW-DF2. Only bare C atoms and chains become graphite, so any other fragments can jam the face, and delay that by over 100 K."}, {"member": "hexagonal MoSi₂(10-11)", "note": "No temperature can be given in r²SCAN+rVV10 and RPBE. With shared crowding, 748 K. Any metal from the precursor by itself grows at this compound face's rates, though it would soon cover the face, so such growth may be false. The precursor's carbon has no sink in the model's main runs, so any that stays shuts the face, and limits the growth by assumption. A lack of deposition by the precursor alone, or a window's upper end, is therefore no sign that it's stable. In the other limit, if its carbon can also become graphite with no barrier, which may be too easy, the precursor alone first goes on depositing at 450 °C in rev-vdW-DF2. Only bare C atoms and chains become graphite, so any other fragments can jam the face, and delay that by over 100 K.", "optB88-vdW": 798.0}, {"member": "tetragonal MoSi₂(110)", "note": "No temperature can be given in rev-vdW-DF2, r²SCAN+rVV10, optB88-vdW and RPBE. As the precursor lands, a ligand already lets go of much of its hold on the metal, so its binding includes that, and its first barriers aren't those of the whole molecule. Whether a search finds such a form is partly chance, and can make similar precursors' binding differ by over 2 eV. The precursor's carbon has no sink in the model's main runs, so any that stays shuts the face, and limits the growth by assumption. A lack of deposition by the precursor alone, or a window's upper end, is therefore no sign that it's stable. In the other limit, if its carbon can also become graphite with no barrier, which may be too easy, the precursor alone first goes on depositing at 575 °C in rev-vdW-DF2. Only bare C atoms and chains become graphite, so any other fragments can jam the face, and delay that by over 100 K."}, {"member": "tetragonal MoSi₂(112)", "note": "No temperature can be given in rev-vdW-DF2, r²SCAN+rVV10 and RPBE. Any metal from the precursor by itself grows at this compound face's rates, though it would soon cover the face, so such growth may be false. The precursor's carbon has no sink in the model's main runs, so any that stays shuts the face, and limits the growth by assumption. A lack of deposition by the precursor alone, or a window's upper end, is therefore no sign that it's stable. In the other limit, if its carbon can also become graphite with no barrier, which may be too easy, the precursor alone still stops up to 650 °C in rev-vdW-DF2. Other residues, or fragments that don't reach bare C, can still shut the face, so that is no sign of stability either.", "optB88-vdW": 898.0}]}, {"quantity": "the lowest temperature at which one dose of the precursor by itself leaves a C atom a nm² in broken ligands, in K", "methods_and_checks": ["Our own mean-field simulations of thermal ALD on one face of the film, every 25 °C from 50 to 650 °C, with rate constants from plane-wave DFT: rev-vdW-DF2's structures and vibrations, and each functional's single points. Doses are 10 Pa of the precursor for 2 s and 100 Pa of each co-reactant for 10 s. optB88-vdW is close kin to rev-vdW-DF2, and RPBE has no dispersion, which can give a molecule a false barrier to landing. The model has only the film's own surface and buries free carbon only where a quantity says so, so it can miss the decomposition that ends a real window. It assumes that by-products never return, so that an uphill cycle can run, that a dose of Si or B limits itself, and that just one layer of a compound film can react in a cycle, and mixes freely. It also assumes that H and a co-reactant's own species don't crowd the precursor's, though in DFT's layers they do. Many windows rest on that, so a note gives rev-vdW-DF2's value with shared crowding where it differs. Each cycle has its own list of steps, whose choice can change a carbon-bearing precursor's growth hundreds of times, and decide whether there is any. A full layer can jam, since a step's products need their whole size in it, which can give a false lack of growth. Growth can be very sensitive to those sizes: making one residue 7% smaller cut one cycle's a hundredfold, and giving fragments that differ only in H their own sizes, in place of one, moved some onsets by over 200 K, in several functionals alike. Growth counts as the film's where it's near its composition, the precursor doesn't go on depositing with its residues, and no one foreign solid stays favoured, with over one atom a nm² of its foreign elements on the face, through all the doses (in unlimited growth, the precursor's) of the last cycle, or of most of the last ones where they swing. One usually is after some dose, so a real film may be impure. Growth doesn't count as self-limited where a longer dose of the precursor, or of a co-reactant with Al or Zn, was found to raise the deposit steeply, to several layers. All four functionals put every checked deposition from a halide, a carbonyl or RuO4 too far uphill, by about half of its enthalpy's mean size, so a lack of growth, or etching, may be false even where they agree. This model missed our pass mark against published processes (70% of each outcome right, and temperatures within 50 K, better than guessing their median and 75% in order). So did an earlier version, whose cases guided its changes. It ran at its own doses, on flat faces, and is fitted to no case, but wasn't built blind to any. Growth counted, self-limited or not, at any temperature that the paper tried, unless one foreign solid stayed favoured. The figures are rev-vdW-DF2's. Its new cases are too few for a pass. Of 6 processes that grew the metal, it grew it in 3, but all of those are just old cases with one more dose. In 6 that grew an oxide or a nitride, it grew no metal, but nothing else either. For 7 precursors, its temperatures of decomposition were a mean 219 K from the published ones (42% of the absolute temperature; +162 K with its sign), or 120 K (23%; +40 K) if their carbon can become graphite, against 85 K for guessing their median. Many of the published ones are only upper bounds, and one is disputed. On the old cases, which are no test of the changes, it grew the metal in 19 of the 24 that did (RPBE in 4, and rev-vdW-DF2 in 2 if every adsorbate crowds every other), and wrongly in 3 of the 11 that didn't. It was off by 78 K (16%; +58 K) in 18 lowest reported temperatures of growth, against 47 K for guessing, and by 267 K (50%; +255 K) in 8 of decomposition, or 126 K (24%; +37 K) with graphite, against 86 K. Temperatures outside 50 to 650 °C count as those ends, and without graphite 9 of the 15 precursors didn't decompose below 650 °C. Most of the processes that grew the metal burn the ligands of Ru, Rh or Ir, and none confirms the model's growth from a chloride, or of a silicide or an aluminide. The model also missed our pass mark on published processes for Co, Cu, Ni, Pt, W and four nitrides, with no silicide or aluminide among them. They were listed beforehand, but the model was then changed after runs on closely related cycles, and a few weren't calculated. In rev-vdW-DF2 it grew the metal in 13 of 15 that did (7 if every adsorbate crowds every other, and 4 in RPBE), though two of those were only a Cu precursor's own decomposition. The count stayed at 13 until more of nitrogen's steps were added, which made it 14, but that came after these results had been seen, so the gain is no test. It grew the metal in just 2 of 12 more that had been set aside as poorer tests. It grew a conducting nitride in 2 of 10 that did, and only from 450 °C. Of 28 that gave an oxide, another nitride or nothing, it wrongly grew the conductor in 11 (4 with that crowding), and nothing in 14. With O₂ or O₃ as the only co-reactant, all 12 processes of Co, Cu, Ni and W really gave oxides, but it gave the metal in 7. It was off by a mean 122 K (23% of the absolute temperature; +89 K with its sign) in 11 lowest reported temperatures of growth, most of all on the nitrides, against 79 K for guessing their median. In 11 temperatures of decomposition, many only bounds and none on Cu or Ni, it was off by 264 K (51%; +264 K), or 135 K (26%; +84 K) with graphite, against 66 K. Those figures count as 650 °C the 2 that didn't grow below that, and the 7 that didn't decompose (1 with graphite)."], "members": [{"member": "Mo₃Si(110)", "note": "Perhaps lower in rev-vdW-DF2, r²SCAN+rVV10 and optB88-vdW. Any metal from the precursor by itself grows at this compound face's rates, though it would soon cover the face, so such growth may be false. The precursor's carbon has no sink in the model's main runs, so any that stays shuts the face, and limits the growth by assumption. A lack of deposition by the precursor alone, or a window's upper end, is therefore no sign that it's stable. In the other limit, if its carbon can also become graphite with no barrier, which may be too easy, the precursor alone first goes on depositing at 500 °C in rev-vdW-DF2. Only bare C atoms and chains become graphite, so any other fragments can jam the face, and delay that by over 100 K.", "rev-vdW-DF2": 323.0, "r²SCAN+rVV10": 323.0, "optB88-vdW": 323.0, "RPBE": 923.0}, {"member": "Mo₅Si₃(110)", "note": "Perhaps lower in rev-vdW-DF2, r²SCAN+rVV10 and optB88-vdW. The precursor's carbon has no sink in the model's main runs, so any that stays shuts the face, and limits the growth by assumption. A lack of deposition by the precursor alone, or a window's upper end, is therefore no sign that it's stable. In the other limit, if its carbon can also become graphite with no barrier, which may be too easy, the precursor alone first goes on depositing at 625 °C in rev-vdW-DF2. Only bare C atoms and chains become graphite, so any other fragments can jam the face, and delay that by over 100 K.", "rev-vdW-DF2": 323.0, "r²SCAN+rVV10": 323.0, "optB88-vdW": 323.0, "RPBE": 773.0}, {"member": "hexagonal MoSi₂(10-11)", "note": "None up to 923 K in RPBE. Perhaps lower in rev-vdW-DF2, r²SCAN+rVV10 and optB88-vdW. With shared crowding, 448 K. Any metal from the precursor by itself grows at this compound face's rates, though it would soon cover the face, so such growth may be false. The precursor's carbon has no sink in the model's main runs, so any that stays shuts the face, and limits the growth by assumption. A lack of deposition by the precursor alone, or a window's upper end, is therefore no sign that it's stable. In the other limit, if its carbon can also become graphite with no barrier, which may be too easy, the precursor alone first goes on depositing at 450 °C in rev-vdW-DF2. Only bare C atoms and chains become graphite, so any other fragments can jam the face, and delay that by over 100 K.", "rev-vdW-DF2": 323.0, "r²SCAN+rVV10": 323.0, "optB88-vdW": 323.0}, {"member": "tetragonal MoSi₂(110)", "note": "Perhaps lower in rev-vdW-DF2, r²SCAN+rVV10, optB88-vdW and RPBE. As the precursor lands, a ligand already lets go of much of its hold on the metal, so its binding includes that, and its first barriers aren't those of the whole molecule. Whether a search finds such a form is partly chance, and can make similar precursors' binding differ by over 2 eV. The precursor's carbon has no sink in the model's main runs, so any that stays shuts the face, and limits the growth by assumption. A lack of deposition by the precursor alone, or a window's upper end, is therefore no sign that it's stable. In the other limit, if its carbon can also become graphite with no barrier, which may be too easy, the precursor alone first goes on depositing at 575 °C in rev-vdW-DF2. Only bare C atoms and chains become graphite, so any other fragments can jam the face, and delay that by over 100 K.", "rev-vdW-DF2": 323.0, "r²SCAN+rVV10": 323.0, "optB88-vdW": 323.0, "RPBE": 323.0}, {"member": "tetragonal MoSi₂(112)", "note": "None up to 923 K in RPBE. Perhaps lower in rev-vdW-DF2, r²SCAN+rVV10 and optB88-vdW. With shared crowding, 673 K. Any metal from the precursor by itself grows at this compound face's rates, though it would soon cover the face, so such growth may be false. The precursor's carbon has no sink in the model's main runs, so any that stays shuts the face, and limits the growth by assumption. A lack of deposition by the precursor alone, or a window's upper end, is therefore no sign that it's stable. In the other limit, if its carbon can also become graphite with no barrier, which may be too easy, the precursor alone still stops up to 650 °C in rev-vdW-DF2. Other residues, or fragments that don't reach bare C, can still shut the face, so that is no sign of stability either.", "rev-vdW-DF2": 323.0, "r²SCAN+rVV10": 323.0, "optB88-vdW": 323.0}], "agreement": {"margin": 25.0, "all methods but RPBE": {"on_each_member's_sign": {"agree": 5, "disagree": 0}, "on_each_pair's_order": {"agree": 0, "disagree": 0, "too_close_to_tell": 10}}, "all methods": {"on_each_member's_sign": {"agree": 5, "disagree": 0}, "on_each_pair's_order": {"agree": 0, "disagree": 0, "too_close_to_tell": 10}}, "r²SCAN+rVV10 against rev-vdW-DF2": {"on_each_member's_sign": {"agree": 5, "disagree": 0}, "on_each_pair's_order": {"agree": 0, "disagree": 0, "too_close_to_tell": 10}, "mean_difference": 0.0, "mean_absolute_difference_as_percent_of_the_mean_size": 0.0, "mean_absolute_difference_in_changes_between_members_as_percent_of_their_mean_size": null}, "optB88-vdW against rev-vdW-DF2": {"on_each_member's_sign": {"agree": 5, "disagree": 0}, "on_each_pair's_order": {"agree": 0, "disagree": 0, "too_close_to_tell": 10}, "mean_difference": 0.0, "mean_absolute_difference_as_percent_of_the_mean_size": 0.0, "mean_absolute_difference_in_changes_between_members_as_percent_of_their_mean_size": null}, "RPBE against rev-vdW-DF2": {"on_each_member's_sign": {"agree": 3, "disagree": 0}, "on_each_pair's_order": {"agree": 0, "disagree": 0, "too_close_to_tell": 3}, "mean_difference": 350.0, "mean_absolute_difference_as_percent_of_the_mean_size": 108.4, "mean_absolute_difference_in_changes_between_members_as_percent_of_their_mean_size": null}}}, {"quantity": "the lowest temperature at which the precursor by itself goes on depositing if its carbon can also become graphite with no barrier, in K", "methods_and_checks": ["Our own mean-field simulations of thermal ALD on one face of the film, every 25 °C from 50 to 650 °C, with rate constants from plane-wave DFT: rev-vdW-DF2's structures and vibrations, and each functional's single points. Doses are 10 Pa of the precursor for 2 s and 100 Pa of each co-reactant for 10 s. optB88-vdW is close kin to rev-vdW-DF2, and RPBE has no dispersion, which can give a molecule a false barrier to landing. The model has only the film's own surface and buries free carbon only where a quantity says so, so it can miss the decomposition that ends a real window. It assumes that by-products never return, so that an uphill cycle can run, that a dose of Si or B limits itself, and that just one layer of a compound film can react in a cycle, and mixes freely. It also assumes that H and a co-reactant's own species don't crowd the precursor's, though in DFT's layers they do. Many windows rest on that, so a note gives rev-vdW-DF2's value with shared crowding where it differs. Each cycle has its own list of steps, whose choice can change a carbon-bearing precursor's growth hundreds of times, and decide whether there is any. A full layer can jam, since a step's products need their whole size in it, which can give a false lack of growth. Growth can be very sensitive to those sizes: making one residue 7% smaller cut one cycle's a hundredfold, and giving fragments that differ only in H their own sizes, in place of one, moved some onsets by over 200 K, in several functionals alike. Growth counts as the film's where it's near its composition, the precursor doesn't go on depositing with its residues, and no one foreign solid stays favoured, with over one atom a nm² of its foreign elements on the face, through all the doses (in unlimited growth, the precursor's) of the last cycle, or of most of the last ones where they swing. One usually is after some dose, so a real film may be impure. Growth doesn't count as self-limited where a longer dose of the precursor, or of a co-reactant with Al or Zn, was found to raise the deposit steeply, to several layers. All four functionals put every checked deposition from a halide, a carbonyl or RuO4 too far uphill, by about half of its enthalpy's mean size, so a lack of growth, or etching, may be false even where they agree. This model missed our pass mark against published processes (70% of each outcome right, and temperatures within 50 K, better than guessing their median and 75% in order). So did an earlier version, whose cases guided its changes. It ran at its own doses, on flat faces, and is fitted to no case, but wasn't built blind to any. Growth counted, self-limited or not, at any temperature that the paper tried, unless one foreign solid stayed favoured. The figures are rev-vdW-DF2's. Its new cases are too few for a pass. Of 6 processes that grew the metal, it grew it in 3, but all of those are just old cases with one more dose. In 6 that grew an oxide or a nitride, it grew no metal, but nothing else either. For 7 precursors, its temperatures of decomposition were a mean 219 K from the published ones (42% of the absolute temperature; +162 K with its sign), or 120 K (23%; +40 K) if their carbon can become graphite, against 85 K for guessing their median. Many of the published ones are only upper bounds, and one is disputed. On the old cases, which are no test of the changes, it grew the metal in 19 of the 24 that did (RPBE in 4, and rev-vdW-DF2 in 2 if every adsorbate crowds every other), and wrongly in 3 of the 11 that didn't. It was off by 78 K (16%; +58 K) in 18 lowest reported temperatures of growth, against 47 K for guessing, and by 267 K (50%; +255 K) in 8 of decomposition, or 126 K (24%; +37 K) with graphite, against 86 K. Temperatures outside 50 to 650 °C count as those ends, and without graphite 9 of the 15 precursors didn't decompose below 650 °C. Most of the processes that grew the metal burn the ligands of Ru, Rh or Ir, and none confirms the model's growth from a chloride, or of a silicide or an aluminide. The model also missed our pass mark on published processes for Co, Cu, Ni, Pt, W and four nitrides, with no silicide or aluminide among them. They were listed beforehand, but the model was then changed after runs on closely related cycles, and a few weren't calculated. In rev-vdW-DF2 it grew the metal in 13 of 15 that did (7 if every adsorbate crowds every other, and 4 in RPBE), though two of those were only a Cu precursor's own decomposition. The count stayed at 13 until more of nitrogen's steps were added, which made it 14, but that came after these results had been seen, so the gain is no test. It grew the metal in just 2 of 12 more that had been set aside as poorer tests. It grew a conducting nitride in 2 of 10 that did, and only from 450 °C. Of 28 that gave an oxide, another nitride or nothing, it wrongly grew the conductor in 11 (4 with that crowding), and nothing in 14. With O₂ or O₃ as the only co-reactant, all 12 processes of Co, Cu, Ni and W really gave oxides, but it gave the metal in 7. It was off by a mean 122 K (23% of the absolute temperature; +89 K with its sign) in 11 lowest reported temperatures of growth, most of all on the nitrides, against 79 K for guessing their median. In 11 temperatures of decomposition, many only bounds and none on Cu or Ni, it was off by 264 K (51%; +264 K), or 135 K (26%; +84 K) with graphite, against 66 K. Those figures count as 650 °C the 2 that didn't grow below that, and the 7 that didn't decompose (1 with graphite)."], "members": [{"member": "Mo₃Si(110)", "note": "Any metal from the precursor by itself grows at this compound face's rates, though it would soon cover the face, so such growth may be false. The precursor's carbon has no sink in the model's main runs, so any that stays shuts the face, and limits the growth by assumption. A lack of deposition by the precursor alone, or a window's upper end, is therefore no sign that it's stable. In the other limit, if its carbon can also become graphite with no barrier, which may be too easy, the precursor alone first goes on depositing at 500 °C in rev-vdW-DF2. Only bare C atoms and chains become graphite, so any other fragments can jam the face, and delay that by over 100 K.", "rev-vdW-DF2": 773.0, "r²SCAN+rVV10": 848.0, "optB88-vdW": 748.0, "RPBE": 923.0}, {"member": "Mo₅Si₃(110)", "note": "No temperature can be given in r²SCAN+rVV10 and RPBE. The precursor's carbon has no sink in the model's main runs, so any that stays shuts the face, and limits the growth by assumption. A lack of deposition by the precursor alone, or a window's upper end, is therefore no sign that it's stable. In the other limit, if its carbon can also become graphite with no barrier, which may be too easy, the precursor alone first goes on depositing at 625 °C in rev-vdW-DF2. Only bare C atoms and chains become graphite, so any other fragments can jam the face, and delay that by over 100 K.", "rev-vdW-DF2": 898.0, "optB88-vdW": 848.0}, {"member": "hexagonal MoSi₂(10-11)", "note": "No temperature can be given in RPBE. Any metal from the precursor by itself grows at this compound face's rates, though it would soon cover the face, so such growth may be false. The precursor's carbon has no sink in the model's main runs, so any that stays shuts the face, and limits the growth by assumption. A lack of deposition by the precursor alone, or a window's upper end, is therefore no sign that it's stable. In the other limit, if its carbon can also become graphite with no barrier, which may be too easy, the precursor alone first goes on depositing at 450 °C in rev-vdW-DF2. Only bare C atoms and chains become graphite, so any other fragments can jam the face, and delay that by over 100 K.", "rev-vdW-DF2": 723.0, "r²SCAN+rVV10": 798.0, "optB88-vdW": 698.0}, {"member": "tetragonal MoSi₂(110)", "note": "No temperature can be given in r²SCAN+rVV10. As the precursor lands, a ligand already lets go of much of its hold on the metal, so its binding includes that, and its first barriers aren't those of the whole molecule. Whether a search finds such a form is partly chance, and can make similar precursors' binding differ by over 2 eV. The precursor's carbon has no sink in the model's main runs, so any that stays shuts the face, and limits the growth by assumption. A lack of deposition by the precursor alone, or a window's upper end, is therefore no sign that it's stable. In the other limit, if its carbon can also become graphite with no barrier, which may be too easy, the precursor alone first goes on depositing at 575 °C in rev-vdW-DF2. Only bare C atoms and chains become graphite, so any other fragments can jam the face, and delay that by over 100 K.", "rev-vdW-DF2": 848.0, "optB88-vdW": 873.0}, {"member": "tetragonal MoSi₂(112)", "note": "No temperature can be given in rev-vdW-DF2, r²SCAN+rVV10, optB88-vdW and RPBE. Any metal from the precursor by itself grows at this compound face's rates, though it would soon cover the face, so such growth may be false. The precursor's carbon has no sink in the model's main runs, so any that stays shuts the face, and limits the growth by assumption. A lack of deposition by the precursor alone, or a window's upper end, is therefore no sign that it's stable. In the other limit, if its carbon can also become graphite with no barrier, which may be too easy, the precursor alone still stops up to 650 °C in rev-vdW-DF2. Other residues, or fragments that don't reach bare C, can still shut the face, so that is no sign of stability either."}]}, {"quantity": "the width of the film's window of self-limited growth up to 400 °C, in K (25 for each temperature in it)", "methods_and_checks": ["Our own mean-field simulations of thermal ALD on one face of the film, every 25 °C from 50 to 650 °C, with rate constants from plane-wave DFT: rev-vdW-DF2's structures and vibrations, and each functional's single points. Doses are 10 Pa of the precursor for 2 s and 100 Pa of each co-reactant for 10 s. optB88-vdW is close kin to rev-vdW-DF2, and RPBE has no dispersion, which can give a molecule a false barrier to landing. The model has only the film's own surface and buries free carbon only where a quantity says so, so it can miss the decomposition that ends a real window. It assumes that by-products never return, so that an uphill cycle can run, that a dose of Si or B limits itself, and that just one layer of a compound film can react in a cycle, and mixes freely. It also assumes that H and a co-reactant's own species don't crowd the precursor's, though in DFT's layers they do. Many windows rest on that, so a note gives rev-vdW-DF2's value with shared crowding where it differs. Each cycle has its own list of steps, whose choice can change a carbon-bearing precursor's growth hundreds of times, and decide whether there is any. A full layer can jam, since a step's products need their whole size in it, which can give a false lack of growth. Growth can be very sensitive to those sizes: making one residue 7% smaller cut one cycle's a hundredfold, and giving fragments that differ only in H their own sizes, in place of one, moved some onsets by over 200 K, in several functionals alike. Growth counts as the film's where it's near its composition, the precursor doesn't go on depositing with its residues, and no one foreign solid stays favoured, with over one atom a nm² of its foreign elements on the face, through all the doses (in unlimited growth, the precursor's) of the last cycle, or of most of the last ones where they swing. One usually is after some dose, so a real film may be impure. Growth doesn't count as self-limited where a longer dose of the precursor, or of a co-reactant with Al or Zn, was found to raise the deposit steeply, to several layers. All four functionals put every checked deposition from a halide, a carbonyl or RuO4 too far uphill, by about half of its enthalpy's mean size, so a lack of growth, or etching, may be false even where they agree. This model missed our pass mark against published processes (70% of each outcome right, and temperatures within 50 K, better than guessing their median and 75% in order). So did an earlier version, whose cases guided its changes. It ran at its own doses, on flat faces, and is fitted to no case, but wasn't built blind to any. Growth counted, self-limited or not, at any temperature that the paper tried, unless one foreign solid stayed favoured. The figures are rev-vdW-DF2's. Its new cases are too few for a pass. Of 6 processes that grew the metal, it grew it in 3, but all of those are just old cases with one more dose. In 6 that grew an oxide or a nitride, it grew no metal, but nothing else either. For 7 precursors, its temperatures of decomposition were a mean 219 K from the published ones (42% of the absolute temperature; +162 K with its sign), or 120 K (23%; +40 K) if their carbon can become graphite, against 85 K for guessing their median. Many of the published ones are only upper bounds, and one is disputed. On the old cases, which are no test of the changes, it grew the metal in 19 of the 24 that did (RPBE in 4, and rev-vdW-DF2 in 2 if every adsorbate crowds every other), and wrongly in 3 of the 11 that didn't. It was off by 78 K (16%; +58 K) in 18 lowest reported temperatures of growth, against 47 K for guessing, and by 267 K (50%; +255 K) in 8 of decomposition, or 126 K (24%; +37 K) with graphite, against 86 K. Temperatures outside 50 to 650 °C count as those ends, and without graphite 9 of the 15 precursors didn't decompose below 650 °C. Most of the processes that grew the metal burn the ligands of Ru, Rh or Ir, and none confirms the model's growth from a chloride, or of a silicide or an aluminide. The model also missed our pass mark on published processes for Co, Cu, Ni, Pt, W and four nitrides, with no silicide or aluminide among them. They were listed beforehand, but the model was then changed after runs on closely related cycles, and a few weren't calculated. In rev-vdW-DF2 it grew the metal in 13 of 15 that did (7 if every adsorbate crowds every other, and 4 in RPBE), though two of those were only a Cu precursor's own decomposition. The count stayed at 13 until more of nitrogen's steps were added, which made it 14, but that came after these results had been seen, so the gain is no test. It grew the metal in just 2 of 12 more that had been set aside as poorer tests. It grew a conducting nitride in 2 of 10 that did, and only from 450 °C. Of 28 that gave an oxide, another nitride or nothing, it wrongly grew the conductor in 11 (4 with that crowding), and nothing in 14. With O₂ or O₃ as the only co-reactant, all 12 processes of Co, Cu, Ni and W really gave oxides, but it gave the metal in 7. It was off by a mean 122 K (23% of the absolute temperature; +89 K with its sign) in 11 lowest reported temperatures of growth, most of all on the nitrides, against 79 K for guessing their median. In 11 temperatures of decomposition, many only bounds and none on Cu or Ni, it was off by 264 K (51%; +264 K), or 135 K (26%; +84 K) with graphite, against 66 K. Those figures count as 650 °C the 2 that didn't grow below that, and the 7 that didn't decompose (1 with graphite)."], "members": [{"member": "Mo₃Si(110)", "note": "Any metal from the precursor by itself grows at this compound face's rates, though it would soon cover the face, so such growth may be false. The precursor's carbon has no sink in the model's main runs, so any that stays shuts the face, and limits the growth by assumption. A lack of deposition by the precursor alone, or a window's upper end, is therefore no sign that it's stable. In the other limit, if its carbon can also become graphite with no barrier, which may be too easy, the precursor alone first goes on depositing at 500 °C in rev-vdW-DF2. Only bare C atoms and chains become graphite, so any other fragments can jam the face, and delay that by over 100 K.", "rev-vdW-DF2": 0.0, "r²SCAN+rVV10": 0.0, "optB88-vdW": 0.0, "RPBE": 0.0}, {"member": "Mo₅Si₃(110)", "note": "The precursor's carbon has no sink in the model's main runs, so any that stays shuts the face, and limits the growth by assumption. A lack of deposition by the precursor alone, or a window's upper end, is therefore no sign that it's stable. In the other limit, if its carbon can also become graphite with no barrier, which may be too easy, the precursor alone first goes on depositing at 625 °C in rev-vdW-DF2. Only bare C atoms and chains become graphite, so any other fragments can jam the face, and delay that by over 100 K.", "rev-vdW-DF2": 0.0, "r²SCAN+rVV10": 0.0, "optB88-vdW": 0.0, "RPBE": 0.0}, {"member": "hexagonal MoSi₂(10-11)", "note": "Any metal from the precursor by itself grows at this compound face's rates, though it would soon cover the face, so such growth may be false. The precursor's carbon has no sink in the model's main runs, so any that stays shuts the face, and limits the growth by assumption. A lack of deposition by the precursor alone, or a window's upper end, is therefore no sign that it's stable. In the other limit, if its carbon can also become graphite with no barrier, which may be too easy, the precursor alone first goes on depositing at 450 °C in rev-vdW-DF2. Only bare C atoms and chains become graphite, so any other fragments can jam the face, and delay that by over 100 K. ", "rev-vdW-DF2": 0.0, "r²SCAN+rVV10": 0.0, "optB88-vdW": 0.0, "RPBE": 0.0}, {"member": "tetragonal MoSi₂(110)", "note": "As the precursor lands, a ligand already lets go of much of its hold on the metal, so its binding includes that, and its first barriers aren't those of the whole molecule. Whether a search finds such a form is partly chance, and can make similar precursors' binding differ by over 2 eV. The precursor's carbon has no sink in the model's main runs, so any that stays shuts the face, and limits the growth by assumption. A lack of deposition by the precursor alone, or a window's upper end, is therefore no sign that it's stable. In the other limit, if its carbon can also become graphite with no barrier, which may be too easy, the precursor alone first goes on depositing at 575 °C in rev-vdW-DF2. Only bare C atoms and chains become graphite, so any other fragments can jam the face, and delay that by over 100 K.", "rev-vdW-DF2": 0.0, "r²SCAN+rVV10": 0.0, "optB88-vdW": 0.0, "RPBE": 0.0}, {"member": "tetragonal MoSi₂(112)", "note": "Any metal from the precursor by itself grows at this compound face's rates, though it would soon cover the face, so such growth may be false. The precursor's carbon has no sink in the model's main runs, so any that stays shuts the face, and limits the growth by assumption. A lack of deposition by the precursor alone, or a window's upper end, is therefore no sign that it's stable. In the other limit, if its carbon can also become graphite with no barrier, which may be too easy, the precursor alone still stops up to 650 °C in rev-vdW-DF2. Other residues, or fragments that don't reach bare C, can still shut the face, so that is no sign of stability either. Near or below the simulated amounts of Si*, DFT's layers rebuild the face or react, so their saturation is unsure, and a real face may go on reacting.", "rev-vdW-DF2": 0.0, "r²SCAN+rVV10": 0.0, "optB88-vdW": 0.0, "RPBE": 0.0}], "agreement": {"margin": 25.0, "all methods but RPBE": {"on_each_member's_sign": {"agree": 0, "disagree": 0, "too_close_to_tell": 5}, "on_each_pair's_order": {"agree": 0, "disagree": 0, "too_close_to_tell": 10}}, "all methods": {"on_each_member's_sign": {"agree": 0, "disagree": 0, "too_close_to_tell": 5}, "on_each_pair's_order": {"agree": 0, "disagree": 0, "too_close_to_tell": 10}}, "r²SCAN+rVV10 against rev-vdW-DF2": {"on_each_member's_sign": {"agree": 0, "disagree": 0, "too_close_to_tell": 5}, "on_each_pair's_order": {"agree": 0, "disagree": 0, "too_close_to_tell": 10}, "mean_difference": 0.0, "mean_absolute_difference_as_percent_of_the_mean_size": null, "mean_absolute_difference_in_changes_between_members_as_percent_of_their_mean_size": null}, "optB88-vdW against rev-vdW-DF2": {"on_each_member's_sign": {"agree": 0, "disagree": 0, "too_close_to_tell": 5}, "on_each_pair's_order": {"agree": 0, "disagree": 0, "too_close_to_tell": 10}, "mean_difference": 0.0, "mean_absolute_difference_as_percent_of_the_mean_size": null, "mean_absolute_difference_in_changes_between_members_as_percent_of_their_mean_size": null}, "RPBE against rev-vdW-DF2": {"on_each_member's_sign": {"agree": 0, "disagree": 0, "too_close_to_tell": 5}, "on_each_pair's_order": {"agree": 0, "disagree": 0, "too_close_to_tell": 10}, "mean_difference": 0.0, "mean_absolute_difference_as_percent_of_the_mean_size": null, "mean_absolute_difference_in_changes_between_members_as_percent_of_their_mean_size": null}}}]}